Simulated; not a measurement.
{"material": "P-43m Cu₃TaS₄(110) on F-43m TiPtSn(110)", "family": "junctions of semiconductors and insulators", "design": {"substrate": "TiPtSn", "film": "Cu3TaS4", "fit": 1}, "method": "One abrupt interface between two stoichiometric slabs in vacuum, at 0 K, with the film strained to the substrate. Indices are on the axes of each space group's standard setting. Each crystal was relaxed beforehand in r²SCAN+rVV10 in VASP. The learned potential PET-MAD ranked its faces and endings, and with D3 chose the arrangement, and but for magnetic metals and some other magnets set the film's thinning and inner displacements and each slab's far face, which DFT holds as they are. r²SCAN+rVV10 in our DFT code (PAW, 480 eV, dipole correction) relaxed up to 6 Å on each side of the interface, and the same atoms of each slab alone, for up to three pairs of endings. The values are those of the pair with the highest work of separation less the cost of its two cuts, which is the potential's less what the bare slabs gain in DFT. Band edges are those of the unstrained bulk crystals in HSE06, plus any spin–orbit shift from r²SCAN in VASP, lined up by the atoms' potentials in each slab's middle, and followed to the interface along any field there.", "check_against_measurements": {"summary": "The valence offsets were compared with published measurements on 103 pairs, whatever face was measured, and the conduction offsets on 40, many of them derived from measured gaps. They were 0.91 and 0.93 eV off (root mean square). Half of the valence offsets were within 0.38 eV, but 19 missed by over 1 eV, and the worst by 3.9 eV. Sorted afterwards, those with a face that is said to be made neutral by a partly filled plane, or with a warning of a field, did no better than predicting no change, and those with a gap of over 6 eV were about 1.2 eV off. The work and the dipole are unchecked. About a fifth of the library was added after this comparison: most of its magnets, ordered alloys and semimetals, every crystal of over 24 atoms, and those with Pr, Nd or a noble gas.", "properties": {"valence offset": {"bar": "missed, with a mean error in a change of 0.92 eV, against a bar of 0.35 and 1.76 for predicting no change", "least_change_taken_as_resolved": "0.95 eV"}, "conduction offset": {"bar": "missed, with a mean error in a change of 0.70 eV, against a bar of 0.35 and 1.42 for predicting no change", "least_change_taken_as_resolved": "0.95 eV"}}}, "known_limit": "Our DFT code often warns that a k-mesh, which is shifted off Γ, lacks the crystal's symmetry. For 107 bulk crystals with that warning, the HSE06 gaps were within 0.1 eV of VASP's. Its effect on the slabs is untested.", "warnings": ["Nothing tests how far the two crystals would react in time, or whether this interface could be grown. Other faces, endings or oxygen contents can give very different values."], "caution": "Some of these results are doubtful; see the notes after them.", "substrate": {"formula": "TiPtSn", "space_group": "F-43m", "lattice_lengths_A": [6.178, 6.178, 6.178], "face": "(110)", "cells_in_the_ending": 1, "outer_planes_before_relaxing": "TiPtSn, TiPtSn at 2.2 Å", "on_the_relaxed_bare_face": "each element's outermost atom lies at a depth of 0.0 Å for Sn, 0.4 Å for Ti and 0.4 Å for Pt", "hse06_gap_eV": 1.21, "r2scan_rvv10_gap_without_spin_orbit_coupling_eV": 0.99, "spin_orbit_coupling_included": true, "bare_ionisation_energy_eV": 4.86, "bare_electron_affinity_eV": 3.66}, "film": {"formula": "Cu3TaS4", "space_group": "P-43m", "lattice_lengths_A": [5.448, 5.448, 5.448], "face": "(110)", "cells_in_the_ending": 1, "outer_planes_before_relaxing": "CuS, CuTaS₂ at 1.9 Å (the cut goes through a plane of Cu₂S₂, and leaves it partly filled, with CuS)", "on_the_relaxed_bare_face": "each element's outermost atom lies at a depth of 0.0 Å for S, 0.5 Å for Cu and 1.8 Å for Ta", "note": "The lattice lengths are the unstrained crystal's, and the bare levels the strained film's.", "hse06_gap_eV": 2.85, "r2scan_rvv10_gap_without_spin_orbit_coupling_eV": 2.06, "spin_orbit_coupling_included": true, "bare_ionisation_energy_eV": 6.69, "bare_electron_affinity_eV": 3.84}, "fit": "2 cells of Cu₃TaS₄(110) on 3 of TiPtSn(110), with [1-10] along [1-1-2], in 81.0 Å² and 179 atoms; the film is strained by −1.8% and −1.8% in the plane and +1.6% along its normal", "values": {"valence_offset_eV": -1.14, "conduction_offset_eV": 0.5, "work_of_separation_J_per_m2": 1.51, "shortest_distance_across_A": 2.28, "interface_dipole_eV": 0.69, "alignment": "straddling (type I), with the lower conduction edge in TiPtSn and the higher valence edge in TiPtSn"}, "standard_errors": {}, "definitions": {"valence_offset_eV": "The film's valence edge less the substrate's.", "conduction_offset_eV": "The film's conduction edge less the substrate's.", "work_of_separation_J_per_m2": "The energy to part the interface into two relaxed slabs, with the film still strained.", "shortest_distance_across_A": "The shortest distance between an atom of the substrate and one of the film.", "interface_dipole_eV": "How far joining raises the film's levels against the substrate's, from where a common vacuum level puts them."}, "search": ["the learned potential PET-MAD, with D3's dispersion, relaxed 32 placings, and has a work of separation of 1.65 J/m² for this one", "TiPtSn ends, before relaxing and in one cell of its face, in TiPtSn, TiPtSn at 2.2 Å", "Cu₃TaS₄ ends, before relaxing and in one cell of its face, in CuS, CuTaS₂ at 1.9 Å (the cut goes through a plane of Cu₂S₂, and leaves it partly filled, with CuS)"], "other_endings": [], "bonding": "shortest distance across 2.28 Å (S–Ti, the film's atom first); contacts within 1.17 times their covalent radii and 0.7 Å of both atoms' shortest: S–Ti 6.2 per nm² at 2.28–2.80 Å, S–Pt 1.2 per nm² at 2.53 Å, Cu–Pt 3.7 per nm² at 2.53–2.71 Å, S–Sn 1.2 per nm² at 2.54 Å, Cu–Sn 2.5 per nm² at 2.63–3.11 Å, Cu–Ti 3.7 per nm² at 2.65–2.97 Å, Ta–Sn 1.2 per nm² at 2.85 Å, Ta–Pt 1.2 per nm² at 2.86 Å, Ta–Ti 1.2 per nm² at 3.09 Å", "structure": {"cell_A": [[4.369, 6.178, 0.0], [-8.738, 6.178, 0.0], [0.0, 0.0, 56.0]], "symbols": "Ti Pt Sn Ti Pt Sn Ti Pt Sn Ti Pt Sn Ti Pt Sn Ti Pt Sn Ti Pt Sn Ti Pt Sn Ti Pt Sn Ti Pt Sn Ti Pt Sn Ti Pt Sn Ti Pt Sn Ti Pt Sn Ti Pt Sn Ti Pt Sn Ti Pt Sn Ti Pt Sn Ti Pt Sn Ti Pt Sn Ti Pt Sn Ti Pt Sn Ti Pt Sn Ti Pt Sn Ti Pt Sn Ti Pt Sn Ti Pt Sn Ti Pt Sn Ti Pt Sn Ti Pt Sn Ti Pt Sn Ti Pt Sn Ti Pt Sn Cu S Cu Ta S S S Cu Cu S Cu Ta S S S Cu Cu S Cu Ta S S S Cu Cu S Cu Ta S S S Cu Cu S Cu Ta S S S Cu Cu S Cu Ta S S S Cu Cu S Cu Ta S S S Cu Cu S Cu Ta S S S Cu Cu S Cu Ta S S S Cu Cu S Cu Ta S S S Cu", "substrate_atoms": 99, "positions_from_the_learned_potential_A": [[0.0, 6.03, 7.17], [-2.18, 10.73, 7.18], [-4.36, 9.09, 6.82], [-2.18, 9.26, 9.17], [-4.37, 7.71, 9.21], [-2.18, 6.2, 9.25], [-4.37, 6.18, 11.41], [-2.19, 10.81, 11.39], [-0.0, 9.26, 11.38], [-2.18, 9.27, 13.57], [-0.0, 7.72, 13.57], [-2.18, 6.18, 13.57], [-4.37, 12.36, 15.75], [-2.18, 10.81, 15.75], [-4.37, 9.27, 15.75], [-2.18, 9.27, 17.93], [-4.37, 7.72, 17.93], [-2.18, 6.18, 17.93], [-4.37, 6.18, 20.12], [-2.18, 10.81, 20.12], [-4.37, 9.27, 20.12], [-2.18, 9.27, 22.3], [-4.37, 7.72, 22.3], [-2.18, 6.18, 22.3], [-4.4, 6.19, 24.48], [-6.56, 4.64, 24.51], [-4.38, 9.28, 24.47], [-2.17, 9.28, 26.64], [-4.43, 7.73, 26.64], [-2.19, 6.28, 26.53], [-4.43, 6.07, 28.68], [-2.13, 10.73, 28.97], [-4.35, 9.37, 28.77], [-4.37, 6.03, 7.17], [2.19, 4.55, 7.18], [0.0, 2.91, 6.82], [-6.55, 9.26, 9.17], [-0.0, 1.53, 9.21], [-6.55, 6.2, 9.25], [-4.37, 12.36, 11.41], [2.18, 4.63, 11.39], [-4.37, 9.26, 11.38], [2.18, 3.09, 13.57], [-4.37, 7.72, 13.57], [-6.55, 6.18, 13.57], [0.0, 6.18, 15.75], [2.18, 4.63, 15.75], [0.0, 3.09, 15.75], [2.18, 3.09, 17.93], [0.0, 1.54, 17.93], [-6.55, 6.18, 17.93], [0.0, 0.0, 20.12], [2.18, 4.63, 20.12], [0.0, 3.09, 20.12], [-6.55, 9.27, 22.3], [0.0, 1.54, 22.3], [-6.55, 6.18, 22.3], [0.01, 0.02, 24.49], [2.18, 4.64, 24.49], [0.01, 3.09, 24.47], [2.15, 3.12, 26.71], [0.01, 1.6, 26.71], [-6.63, 6.15, 26.73], [0.19, 0.28, 29.08], [2.2, 4.7, 28.77], [-0.03, 3.24, 28.91], [-4.37, 12.21, 7.17], [-2.18, 4.55, 7.18], [0.0, 9.09, 6.82], [-2.18, 3.08, 9.17], [-0.0, 7.71, 9.21], [2.18, 6.2, 9.25], [0.0, 6.18, 11.41], [-2.19, 4.63, 11.39], [-0.0, 3.09, 11.38], [-2.18, 3.09, 13.57], [-0.0, 1.54, 13.57], [2.18, 6.18, 13.57], [-4.37, 6.18, 15.75], [-2.18, 4.63, 15.75], [0.0, 9.27, 15.75], [-2.18, 3.09, 17.93], [0.0, 7.72, 17.93], [2.18, 6.18, 17.93], [0.0, 6.18, 20.12], [-2.18, 4.63, 20.12], [0.0, 9.27, 20.12], [-2.18, 3.09, 22.3], [0.0, 7.72, 22.3], [2.18, 6.18, 22.3], [0.02, 6.18, 24.45], [-2.18, 4.63, 24.46], [-4.37, 3.11, 24.45], [-2.14, 3.12, 26.62], [0.02, 7.7, 26.57], [2.22, 6.21, 26.62], [-0.17, 6.38, 29.02], [-2.17, 4.76, 28.62], [-4.25, 3.11, 28.65], [-2.73, 7.65, 48.71], [-2.65, 9.8, 49.18], [0.83, 7.66, 47.27], [-1.31, 9.27, 47.34], [-1.36, 6.91, 47.15], [-3.51, 3.8, 47.3], [-2.34, 10.06, 45.43], [-4.49, 4.59, 45.36], [-2.39, 7.78, 45.28], [-4.57, 6.93, 45.26], [-1.3, 4.63, 43.38], [-3.49, 6.17, 43.37], [-3.51, 3.87, 43.37], [-1.32, 6.95, 43.38], [-4.56, 6.93, 41.47], [-2.37, 7.7, 41.42], [-4.56, 4.61, 41.42], [-2.38, 10.01, 41.36], [0.88, 7.72, 39.47], [-1.31, 9.26, 39.46], [-1.32, 6.96, 39.46], [-3.5, 3.87, 39.46], [-2.38, 10.02, 37.56], [-4.55, 4.61, 37.51], [-2.37, 7.7, 37.5], [-4.56, 6.92, 37.45], [-1.3, 4.63, 35.55], [-3.49, 6.17, 35.55], [-3.51, 3.87, 35.55], [-1.32, 6.95, 35.55], [-4.58, 6.94, 33.67], [-2.32, 7.68, 33.47], [-4.66, 4.56, 33.63], [-2.38, 9.96, 33.16], [1.13, 7.94, 31.84], [-1.14, 9.39, 31.25], [-0.97, 7.03, 31.47], [-3.4, 4.02, 31.82], [-4.57, 7.46, 30.47], [-2.82, 5.99, 30.81], [1.64, 4.56, 48.71], [1.72, 6.71, 49.18], [-3.54, 10.75, 47.27], [3.06, 6.18, 47.34], [-5.73, 10.0, 47.15], [-7.88, 6.89, 47.3], [2.03, 6.97, 45.43], [-0.12, 1.5, 45.36], [1.98, 4.69, 45.28], [-0.2, 3.85, 45.26], [-5.67, 7.72, 43.38], [0.88, 3.08, 43.37], [-7.87, 6.96, 43.37], [-5.69, 10.04, 43.38], [-0.19, 3.84, 41.47], [2.0, 4.61, 41.42], [-0.19, 1.52, 41.42], [1.99, 6.92, 41.36], [-3.49, 10.81, 39.47], [3.06, 6.17, 39.46], [-5.69, 10.05, 39.46], [-7.87, 6.95, 39.46], [1.99, 6.93, 37.56], [-0.18, 1.52, 37.51], [2.0, 4.61, 37.5], [-0.19, 3.83, 37.45], [-5.67, 7.72, 35.55], [0.88, 3.08, 35.55], [-7.87, 6.96, 35.55], [-5.69, 10.04, 35.55], [-0.21, 3.87, 33.65], [1.94, 4.73, 33.75], [-0.15, 1.54, 33.58], [2.06, 6.99, 33.64], [-3.39, 10.82, 31.26], [3.07, 6.07, 31.75], [-5.63, 9.99, 32.01], [-7.88, 6.95, 31.6], [2.14, 6.96, 29.85], [-6.77, 8.71, 30.45]], "relaxed_positions_A": [[0.0, 6.03, 7.17], [-2.18, 10.73, 7.18], [-4.36, 9.09, 6.82], [-2.18, 9.26, 9.17], [-4.37, 7.71, 9.21], [-2.18, 6.2, 9.25], [-4.37, 6.18, 11.41], [-2.19, 10.81, 11.39], [0.0, 9.26, 11.38], [-2.18, 9.27, 13.57], [0.0, 7.72, 13.57], [-2.18, 6.18, 13.57], [-4.37, 12.36, 15.75], [-2.18, 10.81, 15.75], [-4.37, 9.27, 15.75], [-2.18, 9.27, 17.93], [-4.37, 7.72, 17.93], [-2.18, 6.18, 17.93], [-4.37, 6.18, 20.12], [-2.18, 10.81, 20.12], [-4.37, 9.27, 20.12], [-2.18, 9.27, 22.3], [-4.37, 7.72, 22.3], [-2.18, 6.18, 22.3], [-4.39, 6.18, 24.48], [-6.56, 4.64, 24.5], [-4.38, 9.28, 24.47], [-2.2, 9.26, 26.65], [-4.41, 7.72, 26.64], [-2.19, 6.23, 26.58], [-4.44, 6.09, 28.73], [-2.18, 10.79, 28.99], [-4.33, 9.32, 28.79], [-4.37, 6.03, 7.17], [2.19, 4.55, 7.18], [0.0, 2.91, 6.82], [-6.55, 9.26, 9.17], [-0.0, 1.53, 9.21], [-6.55, 6.2, 9.25], [-4.37, 12.36, 11.41], [2.18, 4.63, 11.39], [-4.37, 9.26, 11.38], [2.18, 3.09, 13.57], [-4.37, 7.72, 13.57], [-6.55, 6.18, 13.57], [0.0, 6.18, 15.75], [2.18, 4.63, 15.75], [0.0, 3.09, 15.75], [2.18, 3.09, 17.93], [0.0, 1.54, 17.93], [-6.55, 6.18, 17.93], [0.0, 0.0, 20.12], [2.18, 4.63, 20.12], [0.0, 3.09, 20.12], [-6.55, 9.27, 22.3], [0.0, 1.54, 22.3], [-6.55, 6.18, 22.3], [0.0, 0.0, 24.5], [2.19, 4.63, 24.49], [0.01, 3.08, 24.49], [2.18, 3.1, 26.73], [0.02, 1.56, 26.71], [-6.6, 6.13, 26.73], [0.11, 0.12, 29.04], [2.24, 4.68, 28.82], [-0.04, 3.27, 28.83], [-4.37, 12.21, 7.17], [-2.18, 4.55, 7.18], [0.0, 9.09, 6.82], [-2.18, 3.08, 9.17], [-0.0, 7.71, 9.21], [2.18, 6.2, 9.25], [0.0, 6.18, 11.41], [-2.19, 4.63, 11.39], [0.0, 3.09, 11.38], [-2.18, 3.09, 13.57], [0.0, 1.54, 13.57], [2.18, 6.18, 13.57], [-4.37, 6.18, 15.75], [-2.18, 4.63, 15.75], [0.0, 9.27, 15.75], [-2.18, 3.09, 17.93], [0.0, 7.72, 17.93], [2.18, 6.18, 17.93], [0.0, 6.18, 20.12], [-2.18, 4.63, 20.12], [0.0, 9.27, 20.12], [-2.18, 3.09, 22.3], [0.0, 7.72, 22.3], [2.18, 6.18, 22.3], [0.0, 6.16, 24.46], [-2.18, 4.62, 24.46], [-4.37, 3.1, 24.46], [-2.17, 3.07, 26.63], [-0.01, 7.7, 26.58], [2.19, 6.2, 26.65], [-0.2, 6.39, 29.06], [-2.2, 4.71, 28.66], [-4.33, 3.09, 28.67], [-2.7, 7.69, 48.78], [-2.62, 9.84, 49.26], [0.87, 7.7, 47.34], [-1.27, 9.31, 47.41], [-1.32, 6.95, 47.22], [-3.48, 3.84, 47.37], [-2.3, 10.1, 45.5], [-4.46, 4.63, 45.43], [-2.35, 7.82, 45.35], [-4.53, 6.98, 45.33], [-1.27, 4.67, 43.45], [-3.46, 6.21, 43.44], [-3.47, 3.91, 43.45], [-1.29, 7.0, 43.45], [-4.53, 6.97, 41.55], [-2.33, 7.74, 41.49], [-4.52, 4.65, 41.49], [-2.34, 10.05, 41.43], [0.92, 7.76, 39.54], [-1.27, 9.3, 39.53], [-1.29, 7.0, 39.53], [-3.47, 3.91, 39.54], [-2.34, 10.06, 37.63], [-4.52, 4.65, 37.58], [-2.34, 7.74, 37.58], [-4.53, 6.96, 37.52], [-1.27, 4.67, 35.63], [-3.46, 6.21, 35.62], [-3.47, 3.91, 35.62], [-1.29, 7.0, 35.62], [-4.53, 6.98, 33.75], [-2.28, 7.75, 33.51], [-4.63, 4.61, 33.66], [-2.35, 10.02, 33.22], [1.18, 8.09, 32.0], [-1.07, 9.48, 31.28], [-0.89, 7.11, 31.61], [-3.35, 4.14, 31.85], [-4.56, 7.48, 30.53], [-2.67, 6.14, 30.7], [1.67, 4.6, 48.78], [1.75, 6.75, 49.26], [-3.5, 10.79, 47.34], [3.09, 6.22, 47.41], [-5.69, 10.04, 47.22], [-7.85, 6.93, 47.37], [2.07, 7.01, 45.5], [-0.09, 1.54, 45.43], [2.01, 4.73, 45.35], [-0.16, 3.89, 45.33], [-5.64, 7.76, 43.45], [0.91, 3.13, 43.44], [-7.84, 7.0, 43.45], [-5.65, 10.09, 43.45], [-0.16, 3.88, 41.55], [2.03, 4.65, 41.49], [-0.15, 1.56, 41.49], [2.03, 6.96, 41.43], [-3.45, 10.85, 39.54], [3.1, 6.21, 39.53], [-5.66, 10.09, 39.53], [-7.84, 7.0, 39.54], [2.03, 6.97, 37.63], [-0.15, 1.56, 37.58], [2.03, 4.65, 37.58], [-0.16, 3.88, 37.52], [-5.64, 7.76, 35.63], [0.91, 3.13, 35.62], [-7.84, 7.0, 35.62], [-5.65, 10.09, 35.62], [-0.17, 3.92, 33.73], [1.99, 4.76, 33.81], [-0.12, 1.6, 33.62], [2.11, 7.02, 33.72], [-3.29, 10.94, 31.31], [3.09, 6.08, 31.79], [-5.61, 9.99, 32.1], [-7.89, 7.02, 31.64], [2.08, 6.95, 29.93], [-6.86, 8.77, 30.51]], "largest_force_eV_per_A": 0.02}, "notes_on_the_results": {"warnings": ["Alone, the slab of TiPtSn has states deep in its gap, as a face that isn't fully reconstructed does. Its bare levels, the dipole and the work may therefore be far from a real surface's, and so may the line-up where the crystals hardly bond.", "Cu₃TaS₄'s bare levels, and so the dipole, are those of its partly filled plane, and may be far from a real surface's. So may the line-up, where the crystals hardly bond.", "The joined cell has rearranged, moving an atom of S in Cu₃TaS₄ by 3.5 Å, and another search could end elsewhere.", "Alone, the slab of Cu₃TaS₄ has rearranged, moving an atom of Cu by 4.1 Å. Its bare levels are that slab's, and the work is measured against it."]}, "run_times": ["structure search with the learned potential PET-MAD and D3 (179 atoms): 297 s on 16 vCPUs (AMD EPYC).", "r²SCAN+rVV10 potentials and edges of a bulk crystal in our DFT code, 2 runs (3 to 8 atoms): 5 to 9 s each on 16 vCPUs (AMD EPYC).", "HSE06 band edges of a bulk crystal in our DFT code, 2 runs (3 to 8 atoms): 8 to 15 s each on 16 vCPUs (AMD EPYC).", "r²SCAN+rVV10 relaxation of a slab in our DFT code, 3 runs (80 to 179 atoms): 169 to 2,136 s each on 16 vCPUs (Intel Xeon).", "r²SCAN+rVV10 single point of a slab in our DFT code, 3 runs (80 to 179 atoms): 107 to 1,015 s each on 16 vCPUs (AMD EPYC, Intel Xeon)."]}